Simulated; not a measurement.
{"formula": "Na3TmI6", "space_group": "C2", "property": "orbital make-up of the electronic states", "method": {"name": "r²SCAN+rVV10, with Löwdin's projections of the states", "program": "our DFT code", "known_error": "In our tests on 61 crystals, our DFT code and VASP agreed within 0.05 eV on a centre and 1 point on a share nine times in ten, but another choice of orbitals often changes a share by 10 to 60% of itself, and typically moves a centre by 0.1 eV, or by 0.3 for an early metal's d and 0.7 for a metal's p."}, "notes": ["Our DFT code projects the states on free atoms' orbitals, made orthogonal by Löwdin's method, and our own script averages over energy, so counts and shares are approximate.", "A shell's centre is the mean energy of the middle 80% of its filled states, over all its element's atoms, and its marks are the means around their 10% and 90% points. Its count includes its share of the bonds, so a formally empty shell has one too.", "Energies are from the valence-band top, and states are counted down to −17 eV. A shell may have gaps between its marks, so its centre is a mean and needn't be a level. Weight in a distant band can pull a mark far out, and the centre too.", "The shares of the highest filled and the lowest empty state are means over any states that are degenerate with them. Those within 0.3 eV can differ, since a flatter band nearby can outweigh that state.", "The rest of the states lies in shells that aren't named, such as most elements' outer s, or in no orbital, as between the atoms. Most metals' empty p shells aren't projected on, so their neighbours' counts and shares take in part of that weight.", "The d shell of Tm is wide enough to take in part of the neighbours' states, so its weight in the filled states can be too high.", "These states are calculated without spin–orbit coupling, which would split I 5p.", "The remaining notes are on the crystal's structure and ground state.", "Tm is calculated as trivalent, with its 4f electrons held in the core, so their moment and levels are left out. Its PAW file is pslibrary's, regenerated with an added f projector that was set by agreement with VASP.", "Tm's empty 4f level may really lie below the conduction band, and narrow the gap.", "The gap in r²SCAN+rVV10 is usually too narrow, unless a real 4f level lies inside it.", "With spin–orbit coupling a gap in r²SCAN+rVV10 is usually too narrow, so it needn't be nearer the real one than the gap without.", "The ground state's values with spin–orbit coupling are our DFT code's without it, plus the changes that VASP finds in r²SCAN, since our DFT code can't add it with our PAW files that hold 4f electrons in the core."], "caution": "The crystal's structure or ground state is in some doubt; see the notes after the results.", "values": {"filled_shells": {"Tm 5d": {"electrons_per_atom": 1.8, "centre_eV": null, "lower_mark_eV": null, "upper_mark_eV": -1.0}, "I 5p": {"electrons_per_atom": 5.5, "centre_eV": -1.17, "lower_mark_eV": -2.3, "upper_mark_eV": -0.3}}, "shares_within_0.3_eV_of_the_valence_band_top_percent": {"I 5p": 99, "Tm 5d": 1, "the rest": 1}, "shares_within_0.3_eV_of_the_conduction_band_bottom_percent": {"Tm 5d": 79, "I 5p": 8, "the rest": 12}, "shares_of_the_highest_filled_state_percent": {"I 5p": 99, "the rest": 1}, "shares_of_the_lowest_empty_state_percent": {"Tm 5d": 77, "I 5p": 7, "the rest": 16}}, "structure": {"cell": {"a": 7.726, "b": 13.296, "c": 7.668, "beta": 110.12}, "sites": [["Na", "2a", 0, 0, 0], ["Na", "2a", 0, 0.3353, 0], ["Na", "2b", 0, 0.8394, 0.5], ["Tm", "2a", 0, 0.6672, 0], ["I", "4c", 0.242, 0.8249, 0.2457], ["I", "4c", 0.2341, 0.6673, 0.7596], ["I", "4c", 0.2413, 0.5098, 0.2455]], "relaxed_in": "r²SCAN+rVV10", "starting_structure": "a guess, made by putting other elements into another crystal's structure, and relaxing or resizing it with learned potentials"}, "ground_state": {"method": "r²SCAN+rVV10", "program": "our DFT code", "energy_above_hull_meV_per_atom": 11, "magnetic_order_without_4f_moments": "none"}, "notes_on_the_results": {"notes": ["Part of Tm 5d lies far down, among the s bands, which pull its lower mark down to −10.5 eV, and can pull its centre too, which comes out at −2.46 eV, so neither is given as a value.", "The remaining notes are on the crystal's structure and ground state.", "The ground state's band edges weren't searched for again with spin–orbit coupling, so its gap with that may be too wide."]}, "run_times": {"this_property": ["Our DFT code, r²SCAN+rVV10 single point with density of states (10 atoms, 4×4×4 k-mesh, 648-point k-mesh for the density of states): 1.7 min on 16 vCPUs (Intel Xeon)."]}}